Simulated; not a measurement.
{"subject": "Segregation of P to the Σ13 (510)[001] symmetric tilt boundary of Cu (fcc)", "series": ["Guests at the Σ13 (510)[001] symmetric tilt boundary of Cu (fcc), in which the guest changes", "P at the grain boundaries of Cu (fcc), in which the boundary changes", "P at the Σ13 (510)[001] symmetric tilt boundary of fcc metals, in which the host changes"], "method": "Plane-wave PAW r²SCAN, at a cutoff of 450 eV, with no spin–orbit coupling, zero-point energy or entropy. The periodic cell has 204 sites and one guest for every 0.98 nm² of the boundary, 9.1 Å from its images. Its size is fixed, and its second boundary, whose atoms are held, is 12.1 Å away. The learned potential PET-MAD proposed forms at the boundary from 72 starts. r²SCAN relaxed 7 of those forms, mostly the likeliest to be lowest. The perfect crystal, in a cell of 108 sites, was searched likewise. The starts had the guest both on sites and in holes, and an atom that it replaces goes to the perfect crystal. A guest beside a vacancy wasn't tried, and a large one may lie lower there. Relaxations ran to 0.015 eV/Å, looser than the program's default, on 4 k-points with a Gaussian smearing of 0.25 eV. Each energy is a single point on 25 k-points, at a smearing of 0.15 eV, with a search for lower electronic states, extrapolated to no smearing. In those the program solves a few k-points and interpolates to the rest, which isn't its default, and the search's trials take a coarser mesh. The other cells' meshes are about as dense. The other methods are such single points on r²SCAN's lowest structures, scaled to their own volume of Cu: PBEsol (360 eV, lengths × 0.9964) and RPBE (360 eV, lengths × 1.0269). Neighbours are an element's atoms up to 1.25 times as far as its nearest. A segregation energy is a form's energy less that of the guest's lowest form in the perfect crystal, so a negative one means that the boundary binds it. Whether the guest would dissolve or precipitate isn't tested.", "known_errors": "In our tests on 14 cases in metals, twice the area moved the lowest segregation energy by 0.04 eV on average (6% of the mean size, and at most 0.20 eV), and the change in the work of separation by 0.05 eV on average (5% of the mean size, and at most 0.39 eV). Harder searches on other potentials found a form over 0.05 eV lower, in the bulk or at the boundary, in none of 40 random cases, and on the faces in 1 of 40.", "lab_check": "This sort missed its lab check, of segregation energies in metals. Differences between guests' enthalpies in one metal were off by 0.43 eV, or 139% of their measured size. The median of three of our higher-energy boundaries stood for a polycrystal. Ours is the lowest site's energy at 0 K, while a measurement is made hot, and averages over many sites.", "clean_boundary": {"method": "r²SCAN", "crystal": "fcc", "sigma": 13, "disorientation_deg": 22.62, "energy_J_m2": 0.942, "excess_volume_A": 0.22, "work_of_separation_J_m2": 2.78, "roomiest_hole_radius_A": 2.04, "roomiest_hole_radius_in_the_bulk_A": 1.79, "repeat_in_coincidence_cells": 1, "found_by": "A search of 1,031 trials on interatomic potentials, ranked by the learned PET-MAD, varied the grains' slide, the boundary's number of atoms and its repeat, at the crystal's composition. r²SCAN relaxed the lowest candidates, and this is the lowest of those that ended soundly, or the simplest that ties with it. Another form lies within 3% of its energy."}, "in_the_perfect_crystal": [{"form": "in place of Cu", "r²SCAN": {"site_without_the_guest": {"neighbours": "12 Cu at a mean 2.53 Å", "Voronoi_volume_A3": 11.4}, "guest_to_neighbours_A": {"Cu": [2.53, 2.53, 2.53, 2.53, 2.53, 2.53, 2.53, 2.53, 2.53, 2.53, 2.53, 2.53]}, "guest_Voronoi_volume_A3": 11.4, "largest_move_of_the_host_A": 0.03, "guest_Bader_charge_e": -0.57}}], "at_the_boundary": [{"form": "in place of Cu, 1.2 Å from the plane", "such_places_per_nm2": 6.14, "r²SCAN": {"site_without_the_guest": {"neighbours": "10 Cu at a mean 2.48 Å", "Voronoi_volume_A3": 11.9}, "guest_to_neighbours_A": {"Cu": [2.25, 2.32, 2.34, 2.35, 2.36, 2.41, 2.52, 2.54]}, "guest_Voronoi_volume_A3": 11.6, "largest_move_of_the_host_A": 0.15, "guest_Bader_charge_e": -0.56, "segregation_energy_eV": -0.81}}, {"form": "in place of Cu, on the plane (the tightest site)", "such_places_per_nm2": 3.07, "r²SCAN": {"site_without_the_guest": {"neighbours": "10 Cu at a mean 2.41 Å", "Voronoi_volume_A3": 10.6}, "guest_to_neighbours_A": {"Cu": [2.32, 2.33, 2.33, 2.33, 2.35, 2.35, 2.39, 2.39, 2.51, 2.52]}, "guest_Voronoi_volume_A3": 10.3, "largest_move_of_the_host_A": 0.05, "guest_Bader_charge_e": -0.58, "segregation_energy_eV": -0.67}}, {"form": "interstitial, on the plane", "such_places_per_nm2": 3.07, "r²SCAN": {"nearest_site_of_the_clean_cell_A": 1.92, "guest_to_neighbours_A": {"Cu": [2.25, 2.28, 2.28, 2.29, 2.3, 2.3, 2.31, 2.48, 2.5]}, "guest_Voronoi_volume_A3": 9.9, "largest_move_of_the_host_A": 0.34, "guest_Bader_charge_e": -0.57, "segregation_energy_eV": -0.55}}, {"form": "interstitial, 1.2 Å from the plane", "such_places_per_nm2": 6.14, "r²SCAN": {"nearest_site_of_the_clean_cell_A": 1.24, "guest_to_neighbours_A": {"Cu": [2.13, 2.25, 2.26, 2.26, 2.28, 2.43, 2.44]}, "guest_Voronoi_volume_A3": 10.5, "largest_move_of_the_host_A": 0.89, "guest_Bader_charge_e": -0.54, "segregation_energy_eV": -0.52}}, {"form": "in place of Cu, 2.2 Å from the plane", "such_places_per_nm2": 6.14, "r²SCAN": {"site_without_the_guest": {"neighbours": "12 Cu at a mean 2.59 Å", "Voronoi_volume_A3": 12.0}, "guest_to_neighbours_A": {"Cu": [2.3, 2.37, 2.37, 2.43, 2.47, 2.48, 2.48, 2.49, 2.49, 2.82]}, "guest_Voronoi_volume_A3": 11.6, "largest_move_of_the_host_A": 0.35, "guest_Bader_charge_e": -0.57, "segregation_energy_eV": -0.37}}, {"form": "on a site of Cu, whose atom it has pushed into a hole, 1.5 Å from the plane", "such_places_per_nm2": 6.14, "r²SCAN": {"site_without_the_guest": {"neighbours": "11 Cu at a mean 2.50 Å", "Voronoi_volume_A3": 11.7}, "guest_off_that_site_A": 0.47, "guest_to_neighbours_A": {"Cu": [2.24, 2.29, 2.34, 2.34, 2.39, 2.39, 2.39, 2.39, 2.39]}, "guest_Voronoi_volume_A3": 10.3, "largest_move_of_the_host_but_for_the_pushed_atom_A": 0.51, "guest_Bader_charge_e": -0.55, "segregation_energy_eV": -0.22}}, {"form": "in place of Cu, 0.8 Å from the plane (the roomiest site)", "such_places_per_nm2": 3.07, "r²SCAN": {"site_without_the_guest": {"neighbours": "14 Cu at a mean 2.79 Å", "Voronoi_volume_A3": 14.6}, "guest_off_that_site_A": 0.79, "guest_to_neighbours_A": {"Cu": [2.39, 2.43, 2.43, 2.44, 2.45, 2.47, 2.49, 2.5]}, "guest_Voronoi_volume_A3": 13.7, "largest_move_of_the_host_A": 0.14, "guest_Bader_charge_e": -0.53, "segregation_energy_eV": -0.08}}], "lowest_form": {"segregation_energy_eV": {"r²SCAN": -0.81, "PBEsol": -0.74, "RPBE": -0.69}, "agreement": "The methods agree on the sign. In r²SCAN, PBEsol and RPBE the boundary binds the guest. They span 0.12 eV, or 15% of the largest."}, "cohesion": {"method": "The cell is parted at the weakest cut that was found for the clean boundary (others may be as weak) by 13 Å of vacuum, with a dipole correction, and relaxed. The change in the work of separation is the guest's energy on the faces less that in its lowest form at the boundary (Rice and Wang's measure), so a positive one strengthens it and a negative one embrittles it. This is ideal brittle parting, with no plasticity, and it matters only as far as the guest gathers there. r²SCAN relaxed 3 of the potential's forms on the faces.", "lab_check": "This sort passed its lab check, of the sign of a guest's effect on cohesion in metals. Most of those measurements are loose, and the size of the change is unchecked.", "with_the_guest_in_its_lowest_form_on_or_just_under_either_face": {"form": "added, 0.2 Å beyond the outermost plane of a face", "r²SCAN": {"guest_to_neighbours_A": {"Cu": [2.34, 2.34, 2.35, 2.38, 2.39, 2.39]}, "largest_move_of_the_host_A": 0.17, "guest_Bader_charge_e": -0.56, "change_in_work_function_eV": 0.16, "segregation_energy_eV": -1.62}, "change_in_work_of_separation_eV_per_guest": {"r²SCAN": -0.81, "PBEsol": -0.71, "RPBE": -0.64}, "at_this_coverage": {"r²SCAN": {"J_m2": -0.13, "percent_of_the_clean_work": -4.8}}, "agreement": "The methods agree on the sign. In r²SCAN, PBEsol and RPBE it lowers the work of separation of the boundary. They span 0.17 eV, or 21% of the largest."}, "with_the_guest_left_where_that_cut_finds_it": {"form": "0.2 Å beyond the outermost plane of a face, with one Cu site left empty on the other face", "r²SCAN": {"site_without_the_guest": {"neighbours": "6 Cu at a mean 2.46 Å"}, "guest_to_neighbours_A": {"Cu": [2.34, 2.34, 2.35, 2.38, 2.39, 2.39]}, "largest_move_of_the_host_A": 0.17, "guest_Bader_charge_e": -0.56, "change_in_work_function_eV": 0.16, "segregation_energy_eV": -1.59}, "change_in_work_of_separation_eV_per_guest": {"r²SCAN": -0.77, "PBEsol": -0.67, "RPBE": -0.62}, "at_this_coverage": {"r²SCAN": {"J_m2": -0.13, "percent_of_the_clean_work": -4.5}}, "agreement": "The methods agree on the sign. In r²SCAN, PBEsol and RPBE it lowers the work of this parting, which isn't the easiest. They span 0.15 eV, or 19% of the largest."}}, "structure": {"about": "The lowest form at the boundary, relaxed in r²SCAN, in Å, from the guest outwards. The boundary is normal to z.", "cell": [[10.727, 0.0, 0.0], [0.0, 9.116, 0.0], [0.0, 0.0, 24.288]], "atoms": "P 0.00 0.00 0.00; Cu -0.01 -0.13 2.25; Cu -0.01 -2.12 -0.92; Cu 1.78 -0.44 -1.46; Cu -1.79 -0.43 -1.46; Cu -0.01 2.03 1.21; Cu -0.01 1.46 -1.91; Cu 1.81 1.74 -0.28; Cu -1.83 1.74 -0.28; Cu 1.85 -1.71 1.25; Cu -1.88 -1.72 1.31; Cu -0.01 -0.73 -3.24; Cu 3.65 -0.08 0.09; Cu -3.67 -0.08 0.09; Cu -0.01 3.67 -0.52; Cu 1.79 1.74 2.75; Cu -1.81 1.73 2.75; Cu -0.01 -3.52 1.27; Cu -0.01 -2.17 3.48; Cu 1.77 1.06 -3.59; Cu -1.80 1.06 -3.59; Cu 1.77 -2.46 -2.87; Cu -1.80 -2.46 -2.87; Cu 1.78 -3.74 -0.66; Cu -1.81 -3.74 -0.66; Cu 3.56 -0.07 2.40; Cu 3.57 1.43 -1.93; Cu 3.58 -2.17 -1.01; Cu 3.59 2.04 1.24; Cu -3.58 -0.06 2.40; Cu -3.59 1.43 -1.93; Cu -3.60 -2.16 -1.01; Cu -3.61 2.04 1.24; Cu 1.77 3.26 -2.26; Cu 1.75 -0.44 3.95; Cu -1.77 -0.45 3.95; Cu -1.80 3.26 -2.25; Cu 1.79 3.79 1.24; Cu -1.81 3.79 1.24; Cu -0.01 1.40 4.35; Cu -0.01 3.61 3.00; Cu -0.01 -4.11 -2.55; Cu 3.54 -0.74 -3.21; Cu -3.56 -0.73 -3.21; Cu -0.01 2.86 -3.97; Cu 3.56 3.63 -0.54; Cu -3.58 3.63 -0.54; Cu 3.59 -3.51 1.23; Cu -3.61 -3.51 1.23; Cu 1.78 -3.76 3.14; Cu -1.80 -3.77 3.14; Cu -0.01 0.70 -5.32; Cu 1.77 -1.04 -4.99; Cu -1.80 -1.04 -4.99; Cu 3.56 -2.17 3.47; Cu -3.58 -2.17 3.47; Cu -0.01 -2.77 -4.69; Cu 5.35 -0.42 -1.56; Cu 5.35 1.75 -0.31; Cu -0.01 -0.74 5.69; Cu 5.36 -1.66 1.33; Cu 3.56 1.42 4.40; Cu -3.58 1.42 4.40; Cu 3.57 3.63 3.02; Cu -3.59 3.63 3.02; Cu 1.77 3.24 4.72; Cu -1.80 3.24 4.72; Cu 3.56 -4.14 -2.58; Cu -3.59 -4.14 -2.58; Cu 3.56 2.85 -3.99; Cu -3.59 2.85 -3.99; Cu 1.77 -2.48 5.35; Cu -1.80 -2.48 5.35; Cu 5.35 1.72 2.78; Cu 1.77 1.05 6.05; Cu -1.79 1.05 6.05; Cu 3.56 0.70 -5.32; Cu 1.77 2.45 -5.70; Cu -3.59 0.69 -5.32; Cu -1.80 2.45 -5.70; Cu 3.56 -2.77 -4.70; Cu 1.77 -4.50 -4.36; Cu -1.80 -4.50 -4.36; Cu -3.59 -2.77 -4.69; Cu -0.01 -4.15 5.04; Cu 5.35 1.07 -3.61; Cu 5.35 -2.47 -2.89; Cu 5.35 -3.77 -0.68; Cu 5.35 3.25 -2.27; Cu 5.35 3.80 1.24; Cu 5.35 -0.44 3.99; Cu 3.55 -0.74 5.67; Cu -3.57 -0.74 5.67; Cu -0.02 -1.35 -6.80; Cu -0.01 2.83 6.43; Cu 5.35 -3.76 3.15; Cu 1.77 0.32 -7.10; Cu -1.80 0.32 -7.11; Cu 1.77 -3.08 -6.47; Cu 5.35 -1.04 -4.98; Cu -1.80 -3.08 -6.47; Cu -0.02 4.24 -6.08; Cu 3.56 -4.14 5.05; Cu -3.59 -4.14 5.05; Cu -0.01 -2.78 7.16; Cu -0.02 2.05 -7.43; Cu 1.77 -1.05 7.45; Cu -1.80 -1.05 7.45; Cu 3.56 -1.35 -6.80; Cu -3.59 -1.35 -6.80; Cu -0.01 0.69 7.79; Cu 5.35 3.24 4.73; Cu 3.56 2.84 6.45; Cu -3.59 2.84 6.45; Cu 5.35 -2.47 5.34; Cu 5.35 1.05 6.06; Cu 5.35 2.45 -5.70; Cu 3.56 4.24 -6.09; Cu -3.59 4.24 -6.09; Cu 5.35 -4.51 -4.37; Cu 1.77 -4.52 6.83; Cu -1.80 -4.52 6.82; Cu 3.56 -2.78 7.16; Cu -3.59 -2.78 7.16; Cu 3.56 2.05 -7.43; Cu -3.59 2.05 -7.43; Cu 3.56 0.69 7.78; Cu -3.59 0.69 7.78; Cu 1.77 2.44 8.16; Cu -1.80 2.44 8.16; Cu -0.02 -3.39 -8.17; Cu 1.77 3.86 -7.76; Cu -1.81 3.87 -7.76; Cu 5.35 0.32 -7.10; Cu 5.35 -3.08 -6.47; Cu 1.77 -1.66 -8.67; Cu -1.81 -1.66 -8.67; Cu -0.02 -0.07 -9.01; Cu 5.35 -1.05 7.45; Cu -0.02 -1.35 9.26; Cu 1.77 1.66 -9.15; Cu -1.81 1.66 -9.15; Cu 3.56 -3.39 -8.17; Cu -0.02 4.23 8.55; Cu -3.59 -3.39 -8.17; Cu 1.77 -3.09 8.93; Cu -1.80 -3.09 8.93; Cu 3.56 -0.07 -9.01; Cu -3.59 -0.07 -9.01; Cu 1.77 0.32 9.57; Cu -1.80 0.32 9.57; Cu 5.35 -4.52 6.83; Cu 3.56 -1.35 9.26; Cu -3.59 -1.35 9.26; Cu -0.02 3.56 -9.40; Cu 5.35 2.44 8.16; Cu -0.02 2.04 9.89; Cu 3.56 4.23 8.55; Cu 5.35 3.86 -7.76; Cu -3.59 4.23 8.55; Cu 5.35 -1.66 -8.67; Cu 1.77 -3.75 -9.76; Cu -1.81 -3.75 -9.76; Cu 3.56 3.56 -9.40; Cu -3.59 3.56 -9.40; Cu 3.56 2.04 9.89; Cu -3.59 2.04 9.89; Cu 5.34 1.66 -9.15; Cu 5.35 -3.09 8.93; Cu 5.35 0.32 9.56; Cu -0.02 1.50 -10.91; Cu 1.77 -0.34 -10.91; Cu 1.77 3.86 10.22; Cu -1.81 -0.34 -10.91; Cu -1.81 3.86 10.22; Cu -0.02 -2.18 -10.91; Cu -0.02 -3.39 10.63; Cu 1.77 -1.66 11.13; Cu -1.81 -1.66 11.13; Cu -0.02 -0.07 11.47; Cu 1.77 3.25 -10.91; Cu -1.81 3.25 -10.91; Cu 3.56 1.50 -10.91; Cu -3.59 1.50 -10.91; Cu 3.56 -2.18 -10.91; Cu -3.59 -2.18 -10.91; Cu 3.56 -3.39 10.63; Cu -3.59 -3.39 10.63; Cu 5.34 -3.75 -9.76; Cu 1.77 1.66 11.60; Cu -1.81 1.66 11.60; Cu 3.56 -0.07 11.47; Cu -3.59 -0.07 11.47; Cu 5.34 -0.34 -10.91; Cu 5.35 3.86 10.22; Cu -0.02 3.56 11.86; Cu 5.34 -1.66 11.13; Cu 5.34 3.25 -10.91; Cu 1.77 -3.75 -12.07; Cu -1.81 -3.75 -12.07; Cu 3.56 3.56 11.86; Cu 5.34 1.66 11.60; Cu -3.59 3.56 11.86; Cu 5.34 -3.75 -12.07"}, "run_times": ["relaxations with the learned potential PET-MAD, which propose the guest's sites, 3 runs (108 to 204 atoms): 177 to 594 s each on 16 vCPUs (AMD EPYC).", "r²SCAN relaxation, 4 runs (108 to 109 atoms): 95 to 243 s each on 8 vCPUs (AMD EPYC).", "r²SCAN single point, with a search for lower electronic states, in the DFT code (108 atoms): 354 s on 16 vCPUs (AMD EPYC).", "r²SCAN single point, with a search for lower electronic states, in the DFT code, 3 runs (108 to 204 atoms): 32 to 78 s each on one H200.", "PBEsol stresses of the perfect crystal, for its lattice, in the DFT code (1 atoms): 4 s on 16 vCPUs (AMD EPYC).", "PBEsol single point, with a search for lower electronic states, in the DFT code, 2 runs (108 atoms): 319 to 472 s each on 8 vCPUs (AMD EPYC).", "RPBE stresses of the perfect crystal, for its lattice, in the DFT code (1 atoms): 5 s on 16 vCPUs (AMD EPYC).", "RPBE single point, with a search for lower electronic states, in the DFT code, 2 runs (108 atoms): 466 to 474 s each on 8 vCPUs (AMD EPYC).", "r²SCAN relaxation, 11 runs (204 to 205 atoms): 189 to 663 s each on 16 vCPUs (AMD EPYC, Intel Xeon, Intel Xeon 6975P-C).", "r²SCAN relaxation, 6 runs (204 to 205 atoms): 14 to 18 s each on one H100.", "r²SCAN single point, with a search for lower electronic states, in the DFT code, 9 runs (204 to 205 atoms): 53 to 71 s each on one H100.", "PBEsol single point, with a search for lower electronic states, in the DFT code, 3 runs (204 to 205 atoms): 34 to 43 s each on one H100.", "PBEsol single point, with a search for lower electronic states, in the DFT code (204 atoms): 1,333 s on 16 vCPUs (Intel Xeon).", "RPBE single point, with a search for lower electronic states, in the DFT code, 3 runs (204 to 205 atoms): 35 to 42 s each on one H100.", "RPBE single point, with a search for lower electronic states, in the DFT code (204 atoms): 913 s on 16 vCPUs (AMD EPYC).", "PBEsol single point, with a search for lower electronic states, in the DFT code (204 atoms): 42 s on one H200.", "RPBE single point, with a search for lower electronic states, in the DFT code (204 atoms): 38 s on one H200."]}